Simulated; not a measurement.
{"series": "The ideal strength of zinc-blende crystals in uniaxial strain normal to (1 0 0)", "what_changes": "the crystal", "about": "These values are gathered from the members' own records, and the series may have further members that aren't given here. A pair of members is compared in the methods that have both. The methods disagree on it if two put it in opposite orders, each by more than any stated margin, and it's otherwise too close to tell if one is within that margin. Signs are counted likewise. A percentage is null where the mean size is within the margin. Agreement between methods doesn't show that they're right.", "quantities": [{"quantity": "the peak stress, in GPa", "methods_and_checks": ["The ideal strength is the first peak of the true stress against the engineering strain, along a path that keeps the cell's periodicity and the symmetry that the load leaves. It is an upper bound for a crystal with no defects, and real ones usually fail far below it. Each functional followed its own path in VASP 6.6.1 (a patched build), but any value of HSE06's is an estimate from a single point. Values of this sort haven't been checked against measurements."], "members": [{"member": "zinc-blende BAs", "r2SCAN": 51.6, "PBEsol": 49.6, "RPBE": 44.8, "HSE06": 55.4}, {"member": "zinc-blende AlAs", "r2SCAN": 24.8, "PBEsol": 22.1, "RPBE": 20.0, "HSE06": 26.6}, {"member": "zinc-blende SiC", "note": "In r²SCAN the path becomes unstable at about 32.1% strain and 93.5 GPa, which is 98% of its highest stress, by a soft phonon at q = (0, 1, 0). Beyond that the crystal would leave this path. It may fail there, or turn into a less symmetric form that carries more, which wasn't followed.", "r2SCAN": 95.6, "PBEsol": 88.2, "RPBE": 83.3, "HSE06": 103.6}, {"member": "zinc-blende GaAs", "note": "HSE06's estimate is rough, since on its coarser k-mesh the same estimate of r²SCAN's own stress is 5% off.", "r2SCAN": 20.3, "PBEsol": 18.4, "RPBE": 15.2, "HSE06": 21.2}, {"member": "zinc-blende GaSb", "note": "HSE06's estimate is rough, since on its coarser k-mesh the same estimate of r²SCAN's own stress is 6% off.", "r2SCAN": 13.8, "PBEsol": 12.8, "RPBE": 10.3, "HSE06": 14.0}, {"member": "zinc-blende CdTe", "note": "In r²SCAN the path becomes unstable at about 26.0% strain and 9.44 GPa, which is 80% of its highest stress, by a soft phonon at q = (0, 1, 0). Beyond that the crystal would leave this path. It may fail there, or turn into a less symmetric form that carries more, which wasn't followed.", "r2SCAN": 11.8, "PBEsol": 11.6, "RPBE": 8.76, "HSE06": 12.0}, {"member": "zinc-blende InP", "r2SCAN": 19.4, "PBEsol": 18.1, "RPBE": 15.2, "HSE06": 20.7}, {"member": "zinc-blende InAs", "r2SCAN": 15.4, "PBEsol": 14.3, "RPBE": 11.5, "HSE06": 16.0}], "agreement": {"margin": 0.2, "all methods": {"on_each_member's_sign": {"agree": 8, "disagree": 0}, "on_each_pair's_order": {"agree": 27, "disagree": 0, "too_close_to_tell": 1}}, "PBEsol against r2SCAN": {"on_each_member's_sign": {"agree": 8, "disagree": 0}, "on_each_pair's_order": {"agree": 28, "disagree": 0}, "mean_difference": -2.2, "mean_absolute_difference_as_percent_of_the_mean_size": 7.0, "mean_absolute_difference_in_changes_between_members_as_percent_of_their_mean_size": 7.7}, "RPBE against r2SCAN": {"on_each_member's_sign": {"agree": 8, "disagree": 0}, "on_each_pair's_order": {"agree": 27, "disagree": 0, "too_close_to_tell": 1}, "mean_difference": -5.46, "mean_absolute_difference_as_percent_of_the_mean_size": 17.3, "mean_absolute_difference_in_changes_between_members_as_percent_of_their_mean_size": 10.6}, "HSE06 against r2SCAN": {"on_each_member's_sign": {"agree": 8, "disagree": 0}, "on_each_pair's_order": {"agree": 28, "disagree": 0}, "mean_difference": 2.1, "mean_absolute_difference_as_percent_of_the_mean_size": 6.6, "mean_absolute_difference_in_changes_between_members_as_percent_of_their_mean_size": 9.5}}}, {"quantity": "the strain at the peak, in per cent", "methods_and_checks": ["The ideal strength is the first peak of the true stress against the engineering strain, along a path that keeps the cell's periodicity and the symmetry that the load leaves. It is an upper bound for a crystal with no defects, and real ones usually fail far below it. Each functional followed its own path in VASP 6.6.1 (a patched build), but any value of HSE06's is an estimate from a single point. Values of this sort haven't been checked against measurements."], "members": [{"member": "zinc-blende BAs", "r2SCAN": 33.0, "PBEsol": 33.0, "RPBE": 33.0}, {"member": "zinc-blende AlAs", "r2SCAN": 36.0, "PBEsol": 36.0, "RPBE": 36.0}, {"member": "zinc-blende SiC", "note": "In r²SCAN the path becomes unstable at about 32.1% strain and 93.5 GPa, which is 98% of its highest stress, by a soft phonon at q = (0, 1, 0). Beyond that the crystal would leave this path. It may fail there, or turn into a less symmetric form that carries more, which wasn't followed.", "r2SCAN": 36.0, "PBEsol": 36.0, "RPBE": 33.0}, {"member": "zinc-blende GaAs", "note": "HSE06's estimate is rough, since on its coarser k-mesh the same estimate of r²SCAN's own stress is 5% off.", "r2SCAN": 36.0, "PBEsol": 33.0, "RPBE": 33.0}, {"member": "zinc-blende GaSb", "note": "HSE06's estimate is rough, since on its coarser k-mesh the same estimate of r²SCAN's own stress is 6% off.", "r2SCAN": 33.0, "PBEsol": 33.0, "RPBE": 33.0}, {"member": "zinc-blende CdTe", "note": "In r²SCAN the path becomes unstable at about 26.0% strain and 9.44 GPa, which is 80% of its highest stress, by a soft phonon at q = (0, 1, 0). Beyond that the crystal would leave this path. It may fail there, or turn into a less symmetric form that carries more, which wasn't followed.", "r2SCAN": 48.0, "PBEsol": 48.0, "RPBE": 45.0}, {"member": "zinc-blende InP", "r2SCAN": 39.0, "PBEsol": 39.0, "RPBE": 36.0}, {"member": "zinc-blende InAs", "r2SCAN": 36.0, "PBEsol": 39.0, "RPBE": 36.0}], "agreement": {"margin": 2.0, "all methods": {"on_each_member's_sign": {"agree": 8, "disagree": 0}, "on_each_pair's_order": {"agree": 15, "disagree": 0, "too_close_to_tell": 13}}, "PBEsol against r2SCAN": {"on_each_member's_sign": {"agree": 8, "disagree": 0}, "on_each_pair's_order": {"agree": 18, "disagree": 0, "too_close_to_tell": 10}, "mean_difference": 0.0, "mean_absolute_difference_as_percent_of_the_mean_size": 2.0, "mean_absolute_difference_in_changes_between_members_as_percent_of_their_mean_size": 31.1}, "RPBE against r2SCAN": {"on_each_member's_sign": {"agree": 8, "disagree": 0}, "on_each_pair's_order": {"agree": 15, "disagree": 0, "too_close_to_tell": 13}, "mean_difference": -1.5, "mean_absolute_difference_as_percent_of_the_mean_size": 4.0, "mean_absolute_difference_in_changes_between_members_as_percent_of_their_mean_size": 35.6}}}]}